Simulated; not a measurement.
{"material": "P4/mmm MnIr(112) on Cmcm CaPtO₃(110)", "family": "metals on semiconductors and insulators", "design": {"substrate": "CaPtO3", "film": "MnIr", "fit": 1}, "method": "One abrupt interface between two stoichiometric slabs in vacuum, at 0 K, with the film strained to the substrate. Indices are on the axes of each space group's standard setting. Each crystal was relaxed beforehand in r²SCAN+rVV10 in VASP. The learned potential PET-MAD ranked its faces and endings, and with D3 chose the arrangement, and but for magnetic metals and some other magnets set the film's thinning and inner displacements and each slab's far face, which DFT holds as they are. r²SCAN+rVV10 in our DFT code (PAW, 480 eV, dipole correction) relaxed up to 6 Å on each side of the interface, and the same atoms of each slab alone, for up to three pairs of endings. The values are those of the pair with the highest work of separation less the cost of its two cuts, which is the potential's less what the bare slabs gain in DFT. Band edges are those of the unstrained bulk crystals in HSE06, plus any spin–orbit shift from r²SCAN in VASP, lined up by the atoms' potentials in each slab's middle, and followed to the interface along any field there.", "check_against_measurements": {"summary": "The barriers were compared with published measurements on 249 pairs, whatever face was measured and with a pair's two barriers related by its measured gap, and were 0.45 eV off for electrons and 0.53 for holes (root mean square), with the largest misses on wide gaps. Their differences between two substrates under one metal beat predicting none, though for electrons only narrowly without the gaps of over 5 eV, but those between two metals on one substrate didn't: they were 0.44 eV off against 0.38, though 70% of those measured at 0.2 eV or more had the right sign. The works were compared with those of 62 pairs, mostly from liquid drops on ceramics or glass and then raised by 28% (the median by which the solid metals' calculated surface energies exceed their liquids' measured surface tensions), and were 0.76 J/m² too high on average, most of all on nitrides, SiC and diamond, and their differences were worse than predicting none (1.04 against 0.54 J/m²). The dipole is unchecked. Where two metals' barriers were calculated to differ by 0.65 eV or more, the measured difference was typically a third of that, so a ranking of metals is the calculation's, and may not hold in real contacts. The 25 electron barriers that were calculated at 0.6 eV or less, with 1.5 eV or more for holes, were 0.5 eV too low on average. About a fifth of the library was added after this comparison: most of its magnets, ordered alloys and semimetals, every crystal of over 24 atoms, and those with Pr, Nd or a noble gas. Eleven electron barriers with those metals, seven of them Cr's, were then 0.77 eV off, or 0.43 without Cr on BN, which was 2.2 eV too low. Three more were stopped unfinished.", "properties": {"electron barrier": {"bar": "missed, with an error in a change of substrate of 0.63 eV, against a bar of 0.40 and 1.31 for predicting no change", "least_change_taken_as_resolved": "0.65 eV"}, "hole barrier": {"bar": "missed, with an error in a change of substrate of 0.80 eV, against a bar of 0.40 and 1.71 for predicting no change", "least_change_taken_as_resolved": "0.8 eV"}}, "failed": {"a barrier's change between two metals on one substrate": "an error of 0.44 eV, against a bar of 0.40 and 0.38 for predicting no change", "work of separation": "an error in a change of 1.04 J/m², against a bar of 0.45 and 0.54 for predicting no change"}}, "known_limit": "Against measurements of liquid metals on crystals with a gap, this method's works of separation did worse than predicting no change. They are those of ideal, clean faces, and can be many times the measured ones, above all on diamond, SiC and nitrides. Our DFT code often warns that a k-mesh, which is shifted off Γ, lacks the crystal's symmetry. For 107 bulk crystals with that warning, the HSE06 gaps were within 0.1 eV of VASP's. Its effect on the slabs is untested.", "warnings": ["r²SCAN often makes a magnetic metal's moments too large, as it may MnIr's.", "Nothing tests how far the two crystals would react in time, or whether this interface could be grown. Other faces, endings or oxygen contents can give very different values."], "caution": "Some of these results are doubtful; see the notes after them.", "substrate": {"formula": "CaPtO3", "space_group": "Cmcm", "lattice_lengths_A": [3.142, 9.849, 7.357], "face": "(110)", "cells_in_the_ending": 1, "outer_planes_before_relaxing": "O₂, Ca at 0.4 Å, Pt₂O at 1.0 Å, O at 1.4 Å", "on_the_relaxed_bare_face": "each element's outermost atom lies at a depth of 0.0 Å for O, 0.4 Å for Ca and 1.1 Å for Pt", "hse06_gap_eV": 3.11, "r2scan_rvv10_gap_without_spin_orbit_coupling_eV": 1.64, "spin_orbit_coupling_included": true, "bare_ionisation_energy_eV": 6.28, "bare_electron_affinity_eV": 3.17}, "film": {"formula": "MnIr", "space_group": "P4/mmm", "lattice_lengths_A": [2.728, 2.728, 3.598], "face": "(112)", "cells_in_the_ending": 1, "outer_planes_before_relaxing": "MnIr, MnIr at 1.3 Å, MnIr at 2.6 Å", "on_the_relaxed_bare_face": "each element's outermost atom lies at a depth of 0.0 Å for Mn and 0.2 Å for Ir", "note": "The lattice lengths are the unstrained crystal's, and the bare levels the strained film's.", "bare_work_function_eV": 4.41}, "fit": "2 cells of MnIr(112) on 1 of CaPtO₃(110), with [11-1] along [1-10], in 38.0 Å² and 116 atoms; the film is strained by −2.0% and −4.7% in the plane and +3.7% along its normal", "values": {"electron_barrier_eV": 2.13, "hole_barrier_eV": 0.98, "work_of_separation_J_per_m2": 3.62, "shortest_distance_across_A": 1.78, "interface_dipole_eV": -0.89}, "standard_errors": {}, "definitions": {"electron_barrier_eV": "The substrate's conduction edge less the Fermi level.", "hole_barrier_eV": "The Fermi level less the substrate's valence edge.", "work_of_separation_J_per_m2": "The energy to part the interface into two relaxed slabs, with the film still strained.", "shortest_distance_across_A": "The shortest distance between an atom of the substrate and one of the film.", "interface_dipole_eV": "How far joining raises the film's levels against the substrate's, from where a common vacuum level puts them."}, "search": ["the learned potential PET-MAD, with D3's dispersion, relaxed 32 placings of 2 pairs of endings, and has a work of separation of 4.55 J/m² for this one", "CaPtO₃ ends, before relaxing and in one cell of its face, in O₂, Ca at 0.4 Å, Pt₂O at 1.0 Å, O at 1.4 Å", "MnIr ends, before relaxing and in one cell of its face, in MnIr, MnIr at 1.3 Å, MnIr at 2.6 Å", "MnIr's (112) is (101) on the fcc-like axes that are often used for it", "the potential has no spin, and was given V in place of Mn", "in the search, magnetic MnIr kept its bulk's structure throughout"], "other_endings": ["in the same DFT with CaPtO₃ ending in O, O at 0.8 Å, Ca at 1.1 Å, Pt₂O at 1.8 Å (the cut goes through a plane of O₂, and leaves it partly filled, with O), which ranks 0.42 J/m² behind: electron barrier 2.22 eV, hole barrier 0.89 eV, dipole −0.98 eV and work of separation 3.36 J/m², with a bare ionisation energy of 6.28 eV for CaPtO₃ and Mn–O nearest across (its joined cell's furthest atom, of O, moved 2.14 Å; less sure, for a field in a slab, states deep in a bare slab's gap, a rearranged joined cell, a rearranged bare slab and the start of a reaction or of mixing)"], "bonding": "shortest distance across 1.78 Å (Mn–O, the film's atom first); contacts within 1.17 times their covalent radii and 0.7 Å of both atoms' shortest: Mn–O 5.3 per nm² at 1.78 Å, Ir–Pt 5.3 per nm² at 2.64–2.65 Å, Ir–Ca 7.9 per nm² at 3.14–3.33 Å", "magnetism": ["bulk MnIr is antiferromagnetic, with 3.4 µB on Mn, which came lowest from 6 collinear starts in VASP's r²SCAN before it was relaxed, by 252 meV for each magnetic atom; longer and non-collinear orders weren't tried, and the real crystal's may differ", "in our DFT code's spheres, which differ from VASP's, its magnetic atoms nearest the interface have 2.7 µB on Mn, against 3.9 µB on Mn at the bare face; inside the slab they have 3.2 µB on Mn", "MnIr's cells are counted as magnetic ones, and its slab's moments needn't cancel", "with spins started as in the bulk, the joined cell has 8.0 µB, and its parts 8.7"], "moments_of_the_structures_atoms_bohr_magnetons": [-0.0, -0.0, -0.0, -0.0, 0.0, -0.0, -0.0, -0.0, 0.0, 0.0, 0.0, 0.0, -0.0, 0.0, -0.0, 0.0, -0.0, 0.0, 0.0, 0.0, 0.0, -0.0, 0.0, 0.0, 0.0, 0.0, 0.0, 0.0, -0.0, -0.0, 0.0, 0.0, 0.0, -0.0, 0.0, 0.0, 0.0, 0.0, 0.0, 0.0, 0.0, 0.0, 0.0, -0.0, 0.0, 0.0, -0.0, 0.0, 0.0, -0.0, 0.0, 0.0, 0.0, 0.0, 0.0, 0.0, 0.0, -0.0, 0.0, 0.0, 0.0, 0.0, -0.0, 0.0, 0.0, 0.0, -0.0, 0.0, -0.0, -0.0, 0.01, 0.01, 0.0, 0.0, 0.0, 0.0, 0.0, -0.0, 0.02, 0.02, 3.92, 0.03, -3.41, 0.08, 3.31, -0.0, -3.3, 0.02, 3.25, -0.06, -3.28, 0.01, 3.29, -0.01, -3.25, -0.01, 2.72, 0.1, 3.92, 0.03, -3.4, 0.07, 3.31, -0.0, -3.28, 0.02, 3.25, -0.06, -3.27, 0.04, 3.29, -0.01, -3.44, 0.01, 2.72, 0.09], "structure": {"cell_A": [[5.169, 0.0, 0.0], [0.0, 7.357, 0.0], [0.0, 0.0, 50.4]], "symbols": "O O Ca O Pt Pt O Ca O O O O Ca O Pt Pt O Ca O O O O Ca O Pt Pt O Ca O O O O Ca O Pt Pt O Ca O O O O Ca O Pt Pt O Ca O O O O Ca O Pt Pt O Ca O O O O Ca O Pt Pt O Ca O O O O Ca O Pt Pt O Ca O O Mn Ir Mn Ir Mn Ir Mn Ir Mn Ir Mn Ir Mn Ir Mn Ir Mn Ir Mn Ir Mn Ir Mn Ir Mn Ir Mn Ir Mn Ir Mn Ir Mn Ir Mn Ir", "substrate_atoms": 80, "positions_from_the_learned_potential_A": [[3.3, 7.21, 7.37], [3.29, 3.85, 7.37], [4.43, 1.85, 7.79], [1.18, 5.52, 8.08], [1.82, 3.72, 8.54], [1.82, 7.33, 8.54], [2.48, 1.85, 8.84], [4.24, 5.53, 8.81], [5.12, 0.32, 9.59], [5.12, 3.36, 9.58], [2.25, 7.06, 10.46], [2.25, 3.98, 10.47], [3.47, 1.84, 10.83], [4.98, 5.52, 11.14], [0.56, 3.68, 11.5], [0.56, 7.36, 11.5], [1.33, 1.84, 11.78], [2.97, 5.52, 12.2], [4.04, 0.35, 12.62], [4.04, 3.33, 12.62], [1.29, 7.01, 13.39], [1.29, 4.03, 13.39], [2.44, 1.84, 13.75], [4.0, 5.52, 14.25], [4.77, 3.68, 14.5], [4.77, 0.0, 14.5], [0.38, 1.84, 14.75], [1.94, 5.52, 15.24], [3.09, 0.35, 15.61], [3.09, 3.33, 15.61], [0.34, 7.01, 16.38], [0.34, 4.03, 16.38], [1.49, 1.84, 16.75], [3.04, 5.52, 17.24], [3.82, 3.68, 17.49], [3.82, 0.0, 17.49], [4.6, 1.84, 17.74], [0.99, 5.52, 18.24], [2.13, 0.35, 18.6], [2.13, 3.33, 18.6], [4.55, 7.01, 19.38], [4.55, 4.03, 19.38], [0.53, 1.84, 19.74], [2.09, 5.52, 20.24], [2.86, 3.68, 20.49], [2.86, 0.0, 20.49], [3.64, 1.84, 20.73], [0.03, 5.52, 21.23], [1.18, 0.35, 21.6], [1.18, 3.33, 21.6], [3.6, 7.01, 22.37], [3.6, 4.03, 22.37], [4.74, 1.84, 22.73], [1.13, 5.52, 23.23], [1.91, 3.68, 23.48], [1.91, 0.0, 23.48], [2.69, 1.84, 23.73], [4.24, 5.52, 24.22], [0.22, 0.35, 24.59], [0.22, 3.33, 24.59], [2.64, 7.02, 25.36], [2.64, 4.02, 25.36], [3.77, 1.84, 25.75], [0.2, 5.52, 26.2], [0.94, 3.67, 26.47], [0.94, 0.0, 26.47], [1.7, 1.84, 26.74], [3.35, 5.52, 27.17], [4.41, 0.33, 27.53], [4.41, 3.35, 27.53], [1.67, 7.04, 28.36], [1.67, 3.99, 28.36], [2.75, 1.84, 28.75], [4.46, 5.52, 29.24], [0.05, 3.67, 29.56], [0.05, 0.01, 29.56], [0.81, 1.84, 29.97], [2.29, 5.52, 29.96], [3.41, 0.29, 30.41], [3.4, 3.39, 30.41], [4.33, 7.35, 43.03], [1.75, 7.35, 43.03], [2.95, 1.83, 41.67], [0.37, 1.83, 41.67], [1.57, 7.35, 40.31], [4.15, 7.35, 40.31], [0.19, 1.83, 38.94], [2.77, 1.83, 38.94], [3.97, 7.35, 37.58], [1.39, 7.35, 37.58], [2.59, 1.83, 36.21], [0.01, 1.83, 36.21], [1.21, 7.35, 34.85], [3.79, 7.35, 34.85], [4.99, 1.83, 33.48], [2.41, 1.83, 33.48], [3.61, 7.35, 32.12], [1.03, 7.35, 32.12], [4.33, 3.67, 43.03], [1.75, 3.67, 43.03], [2.95, 5.51, 41.67], [0.37, 5.51, 41.67], [1.57, 3.67, 40.31], [4.15, 3.67, 40.31], [0.19, 5.51, 38.94], [2.77, 5.51, 38.94], [3.97, 3.67, 37.58], [1.39, 3.67, 37.58], [2.59, 5.51, 36.21], [0.01, 5.51, 36.21], [1.21, 3.67, 34.85], [3.79, 3.67, 34.85], [4.99, 5.51, 33.48], [2.41, 5.51, 33.48], [3.61, 3.67, 32.12], [1.03, 3.67, 32.12]], "relaxed_positions_A": [[3.3, 7.21, 7.37], [3.29, 3.85, 7.37], [4.43, 1.85, 7.79], [1.18, 5.52, 8.08], [1.82, 3.72, 8.54], [1.82, 7.33, 8.54], [2.48, 1.85, 8.84], [4.24, 5.53, 8.81], [5.12, 0.32, 9.59], [5.12, 3.36, 9.58], [2.25, 7.06, 10.46], [2.25, 3.98, 10.47], [3.47, 1.84, 10.83], [4.98, 5.52, 11.14], [0.56, 3.68, 11.5], [0.56, 7.36, 11.5], [1.33, 1.84, 11.78], [2.97, 5.52, 12.2], [4.04, 0.35, 12.62], [4.04, 3.33, 12.62], [1.29, 7.01, 13.39], [1.29, 4.03, 13.39], [2.44, 1.84, 13.75], [4.0, 5.52, 14.25], [4.77, 3.68, 14.5], [4.77, 0.0, 14.5], [0.38, 1.84, 14.75], [1.94, 5.52, 15.24], [3.09, 0.35, 15.61], [3.09, 3.33, 15.61], [0.34, 7.01, 16.38], [0.34, 4.03, 16.38], [1.49, 1.84, 16.75], [3.04, 5.52, 17.24], [3.82, 3.68, 17.49], [3.82, 0.0, 17.49], [4.6, 1.84, 17.74], [0.99, 5.52, 18.24], [2.13, 0.35, 18.6], [2.13, 3.33, 18.6], [4.55, 7.01, 19.38], [4.55, 4.03, 19.38], [0.53, 1.84, 19.74], [2.09, 5.52, 20.24], [2.86, 3.68, 20.49], [2.86, 0.0, 20.49], [3.64, 1.84, 20.73], [0.03, 5.52, 21.23], [1.18, 0.35, 21.6], [1.18, 3.33, 21.6], [3.6, 7.01, 22.37], [3.6, 4.03, 22.37], [4.74, 1.84, 22.73], [1.13, 5.52, 23.23], [1.91, 3.68, 23.48], [1.91, 0.0, 23.48], [2.69, 1.84, 23.73], [4.24, 5.52, 24.22], [0.22, 0.35, 24.59], [0.22, 3.33, 24.59], [2.64, 7.01, 25.35], [2.64, 4.03, 25.35], [3.77, 1.84, 25.74], [0.2, 5.52, 26.19], [0.95, 3.68, 26.46], [0.95, 0.0, 26.47], [1.71, 1.84, 26.75], [3.34, 5.52, 27.15], [4.43, 0.35, 27.53], [4.43, 3.33, 27.52], [1.71, 7.03, 28.34], [1.71, 4.0, 28.34], [2.78, 1.84, 28.77], [4.5, 5.52, 29.16], [0.07, 3.69, 29.53], [0.07, -0.01, 29.54], [0.81, 1.84, 30.06], [2.38, 5.52, 29.98], [3.46, 0.27, 30.41], [3.46, 3.4, 30.4], [4.23, 7.35, 42.96], [1.65, 7.35, 42.96], [2.85, 1.83, 41.59], [0.27, 1.83, 41.59], [1.47, 7.35, 40.23], [4.05, 7.35, 40.23], [0.09, 1.83, 38.86], [2.67, 1.83, 38.86], [3.87, 7.35, 37.5], [1.29, 7.35, 37.5], [2.52, 1.83, 36.15], [-0.07, 1.83, 36.14], [1.15, 7.31, 34.81], [3.72, 7.31, 34.78], [4.97, 1.83, 33.52], [2.33, 1.83, 33.49], [3.62, 7.46, 32.17], [0.98, 7.45, 32.02], [4.23, 3.67, 42.96], [1.65, 3.67, 42.96], [2.85, 5.51, 41.59], [0.27, 5.51, 41.59], [1.47, 3.67, 40.23], [4.05, 3.67, 40.23], [0.09, 5.51, 38.86], [2.67, 5.51, 38.86], [3.87, 3.67, 37.5], [1.29, 3.67, 37.5], [2.51, 5.51, 36.15], [-0.08, 5.51, 36.16], [1.15, 3.7, 34.8], [3.72, 3.7, 34.78], [4.97, 5.51, 33.33], [2.32, 5.51, 33.31], [3.62, 3.56, 32.17], [0.98, 3.56, 32.01]], "largest_force_eV_per_A": 0.032}, "notes_on_the_results": {"warnings": ["Alone, the slab of CaPtO₃ has states deep in its gap, as a face that isn't fully reconstructed does. Its bare levels, the dipole and the work may therefore be far from a real surface's, and so may the line-up where the crystals hardly bond."]}, "run_times": ["structure search with the learned potential PET-MAD and D3 (116 atoms): 347 s on 16 vCPUs (AMD EPYC).", "r²SCAN+rVV10 potentials and edges of a bulk crystal in our DFT code (10 atoms): 5 s on 16 vCPUs (AMD EPYC).", "HSE06 band edges of a bulk crystal in our DFT code (10 atoms): 6 s on 16 vCPUs (AMD EPYC).", "r²SCAN+rVV10 relaxation of a slab in our DFT code, 6 runs (36 to 116 atoms): 124 to 3,666 s each on 16 vCPUs (AMD EPYC, Intel Xeon).", "r²SCAN+rVV10 single point of a slab in our DFT code, 2 runs (116 atoms): 358 to 527 s each on 60 vCPUs (Intel Xeon).", "r²SCAN+rVV10 single point of a slab in our DFT code, 3 runs (36 to 80 atoms): 88 to 109 s each on 16 vCPUs (Intel Xeon)."]}